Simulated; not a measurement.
{"material": "amorphous Al₅₅Si₄₅ oxynitride with 19% N", "family": "silicate, aluminate and oxynitride glasses", "design": {"Al": 55, "Mg": 0, "Sr": 0, "La": 0, "Y": 0, "Sc": 0, "Ta": 0, "Ti": 0, "nitrogen": 19}, "nominal_atomic_percent": {"Al": 21.36, "Si": 17.47, "O": 49.55, "N": 11.62}, "method": "One small cell of this glass, which a learned potential quenched from the melt. r²SCAN in the DFT code relaxed the atoms without spin, in a cell whose volume the potential had set, and HSE06 was run on the result. A gap lies between a cell's highest filled and lowest empty levels at Γ, so tail and defect states count. The formation energy is from the elements' crystals and O₂ and N₂ molecules, with no correction. The quench is many orders of magnitude faster than any real melt's, and the glass has no hydrogen or pores, so a deposited film may be denser or lighter. This composition may crystallise, unmix or lose nitrogen when it is really melted.", "check_against_measurements": "None of these values has been checked against measurements.", "atoms_in_the_cell": {"Al": 17, "N": 9, "O": 40, "Si": 14}, "shows_crystalline_order": false, "formation_energy_ev_per_atom": -2.64, "r2scan_gap_ev": 3.921, "hse06_gap_ev": 4.866, "relaxation": {"converged": true, "steps": 6, "energy_change_ev": -0.06, "largest_force_left_ev_per_angstrom": 0.033}, "structure_from_the_learned_potential": {"cubic_cell_side_angstrom": 9.929, "positions_angstrom": {"Al": [[1.397, 0.101, 6.616], [9.563, 2.3, 6.214], [7.635, 3.151, 8.965], [5.99, 8.654, 3.569], [1.654, 8.291, 9.771], [4.836, 6.188, 3.021], [6.743, 8.715, 8.903], [9.416, 5.043, 1.38], [9.409, 0.163, 3.949], [9.218, 0.508, 8.864], [9.299, 4.986, 4.185], [6.84, 0.937, 1.14], [4.196, 0.464, 9.143], [9.023, 8.472, 1.248], [5.069, 9.458, 6.256], [9.762, 4.76, 7.17], [3.875, 9.581, 1.741]], "N": [[1.807, 7.802, 4.247], [8.275, 1.1, 5.281], [1.147, 4.348, 0.806], [6.917, 8.583, 5.644], [9.863, 9.061, 5.676], [0.701, 5.506, 3.039], [2.953, 0.361, 3.255], [2.084, 6.556, 9.118], [8.857, 6.549, 5.018]], "O": [[8.063, 9.458, 7.839], [4.324, 4.243, 6.882], [8.881, 6.727, 0.744], [4.205, 5.672, 4.589], [6.758, 7.0, 9.085], [8.656, 3.284, 7.517], [5.954, 3.291, 8.703], [4.716, 8.092, 2.321], [7.407, 9.202, 0.59], [1.803, 8.658, 7.836], [6.496, 6.94, 3.692], [8.064, 1.564, 9.64], [5.672, 4.843, 2.309], [3.013, 9.425, 0.174], [1.281, 7.823, 1.577], [6.629, 3.028, 4.13], [6.901, 2.589, 1.607], [5.106, 0.608, 0.765], [6.265, 5.968, 6.154], [0.282, 1.142, 7.544], [3.798, 1.865, 8.236], [1.263, 4.249, 7.996], [8.126, 4.591, 0.026], [9.8, 3.949, 5.493], [1.255, 1.539, 5.242], [3.041, 9.723, 5.996], [2.291, 3.118, 3.129], [0.081, 9.253, 9.879], [1.126, 6.515, 6.459], [5.265, 9.366, 8.091], [8.313, 4.468, 2.766], [3.771, 6.866, 6.885], [3.515, 4.213, 9.387], [8.804, 8.866, 2.909], [4.582, 8.594, 4.71], [6.49, 0.443, 3.229], [0.353, 1.274, 2.936], [8.921, 6.08, 7.957], [5.586, 1.096, 5.681], [3.021, 5.832, 2.354]], "Si": [[7.195, 6.93, 5.212], [1.788, 1.615, 3.62], [6.777, 3.763, 2.654], [8.076, 6.133, 9.301], [1.919, 4.471, 2.303], [1.716, 6.89, 2.801], [4.411, 3.386, 8.289], [8.237, 9.482, 6.184], [4.634, 5.641, 6.121], [0.377, 7.447, 5.305], [1.994, 4.845, 9.312], [2.279, 7.074, 7.539], [3.021, 9.075, 4.465], [6.679, 1.476, 4.587]]}}, "structure_relaxed_by_dft": {"cubic_cell_side_angstrom": 9.929, "positions_angstrom": {"Al": [[1.402, 0.116, 6.622], [9.558, 2.301, 6.222], [7.632, 3.146, 8.96], [5.996, 8.658, 3.589], [1.664, 8.286, 9.776], [4.833, 6.176, 3.032], [6.729, 8.69, 8.9], [9.417, 5.042, 1.375], [9.429, 0.157, 3.946], [9.214, 0.503, 8.868], [9.308, 4.981, 4.18], [6.839, 0.945, 1.119], [4.192, 0.471, 9.143], [9.02, 8.469, 1.244], [5.067, 9.461, 6.262], [9.746, 4.763, 7.17], [3.879, 9.607, 1.742]], "N": [[1.806, 7.806, 4.24], [8.28, 1.097, 5.271], [1.154, 4.344, 0.799], [6.925, 8.592, 5.62], [9.864, 9.06, 5.677], [0.687, 5.506, 3.016], [2.958, 0.368, 3.26], [2.056, 6.551, 9.123], [8.862, 6.544, 5.016]], "O": [[8.053, 9.459, 7.836], [4.356, 4.229, 6.87], [8.888, 6.724, 0.739], [4.211, 5.674, 4.595], [6.751, 6.98, 9.081], [8.652, 3.281, 7.512], [5.949, 3.269, 8.719], [4.717, 8.114, 2.326], [7.399, 9.198, 0.582], [1.827, 8.68, 7.847], [6.488, 6.942, 3.693], [8.062, 1.561, 9.638], [5.662, 4.827, 2.31], [3.007, 9.448, 0.184], [1.299, 7.838, 1.583], [6.623, 3.021, 4.136], [6.895, 2.589, 1.604], [5.106, 0.627, 0.755], [6.272, 5.979, 6.156], [0.279, 1.137, 7.551], [3.793, 1.862, 8.225], [1.255, 4.251, 7.98], [8.145, 4.589, 0.013], [9.795, 3.945, 5.487], [1.264, 1.545, 5.255], [3.029, 9.718, 5.983], [2.303, 3.127, 3.131], [0.076, 9.236, 9.869], [1.132, 6.539, 6.472], [5.256, 9.357, 8.095], [8.306, 4.456, 2.773], [3.773, 6.84, 6.91], [3.511, 4.211, 9.364], [8.81, 8.876, 2.899], [4.586, 8.591, 4.727], [6.475, 0.443, 3.238], [0.368, 1.284, 2.94], [8.909, 6.083, 7.952], [5.59, 1.1, 5.702], [3.008, 5.835, 2.358]], "Si": [[7.198, 6.938, 5.209], [1.793, 1.628, 3.632], [6.765, 3.748, 2.662], [8.079, 6.128, 9.302], [1.92, 4.471, 2.3], [1.705, 6.889, 2.8], [4.413, 3.382, 8.281], [8.239, 9.492, 6.181], [4.64, 5.637, 6.123], [0.384, 7.444, 5.313], [1.991, 4.83, 9.295], [2.284, 7.085, 7.555], [3.027, 9.076, 4.462], [6.672, 1.468, 4.592]]}}, "run_times": ["a learned potential's quench at 7 K/ps in LAMMPS, 4 melts to a run, 4 runs (399 to 402 atoms): 4,085 to 4,207 s each on 4 vCPUs (AMD EPYC).", "a learned potential's quench of 6 small cells in LAMMPS (80 atoms): 241 s on 4 vCPUs (AMD EPYC).", "r²SCAN relaxation, 6 runs (80 to 82 atoms): 17 to 52 s each on 16 vCPUs (Intel Xeon).", "r²SCAN single point, 6 runs (80 to 82 atoms): 6 to 22 s each on 16 vCPUs (Intel Xeon).", "HSE06 single point, 6 runs (80 to 82 atoms): 15 to 38 s each on 16 vCPUs (Intel Xeon)."]}